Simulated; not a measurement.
{"formula": "Tl2Gd3Cu5S8", "space_group": "Cm", "property": "orbital make-up of the electronic states", "method": {"name": "r²SCAN, with Löwdin's projections of the states", "program": "our DFT code", "known_error": "In our tests on 61 crystals, our DFT code and VASP agreed within 0.05 eV on a centre and 1 point on a share nine times in ten, but another choice of orbitals often changes a share by 10 to 60% of itself, and typically moves a centre by 0.1 eV, or by 0.3 for an early metal's d and 0.7 for a metal's p."}, "notes": ["Our DFT code projects the states on free atoms' orbitals, made orthogonal by Löwdin's method, and our own script averages over energy, so counts and shares are approximate.", "A shell's centre is the mean energy of the middle 80% of its filled states, over all its element's atoms, and its marks are the means around their 10% and 90% points. Its count includes its share of the bonds, so a formally empty shell has one too.", "r²SCAN puts Gd's filled 4f states about 3 eV too high, and its empty ones too low.", "Energies are from the valence-band top, and states are counted down to −12 eV, or −17 for Tl 6s, Tl 6p, Gd 5d and S 3p. A shell may have gaps between its marks, so its centre is a mean and needn't be a level. Weight in a distant band can pull a mark far out, and the centre too.", "The shares of the highest filled and the lowest empty state are means over any states that are degenerate with them. Those within 0.3 eV can differ, since a flatter band nearby can outweigh that state.", "The rest of the states lies in shells that aren't named, such as most elements' outer s, or in no orbital, as between the atoms. Most metals' empty p shells aren't projected on, so their neighbours' counts and shares take in part of that weight.", "The d shell of Gd is wide enough to take in part of the neighbours' states, so its weight in the filled states can be too high.", "These states are calculated without spin–orbit coupling, which would split Gd 4f and Tl 6p.", "The remaining notes are on the crystal's structure and ground state.", "The gap in r²SCAN is typically 20 to 30% too narrow, by our tests.", "r²SCAN can choose the wrong magnetic order, or give one to a crystal that really has none."], "caution": "The crystal's structure or ground state is in some doubt; see the notes after the results.", "values": {"filled_shells": {"Tl 6s": {"electrons_per_atom": 1.9, "centre_eV": -4.96, "lower_mark_eV": -6.6, "upper_mark_eV": -2.0}, "Tl 6p": {"electrons_per_atom": 0.9, "centre_eV": null, "lower_mark_eV": null, "upper_mark_eV": -1.4}, "Gd 5d": {"electrons_per_atom": 2.0, "centre_eV": null, "lower_mark_eV": null, "upper_mark_eV": -1.3}, "Gd 4f": {"electrons_per_atom": 7.1, "centre_eV": -4.95, "lower_mark_eV": -5.1, "upper_mark_eV": -4.7}, "Cu 3d": {"electrons_per_atom": 9.7, "centre_eV": -2.12, "lower_mark_eV": -3.9, "upper_mark_eV": -1.0}, "S 3p": {"electrons_per_atom": 4.8, "centre_eV": -3.48, "lower_mark_eV": -5.4, "upper_mark_eV": -1.0}}, "shares_within_0.3_eV_of_the_valence_band_top_percent": {"S 3p": 45, "Cu 3d": 45, "Gd 5d": 3, "Gd 4f": 2, "Tl 6s": 2, "Tl 6p": 1, "the rest": 3}, "shares_within_0.3_eV_of_the_conduction_band_bottom_percent": {"Gd 5d": 38, "Gd 4f": 17, "Tl 6p": 14, "S 3p": 8, "Cu 3d": 5, "the rest": 19}, "shares_of_the_highest_filled_state_percent": {"S 3p": 48, "Cu 3d": 46, "Gd 4f": 3, "Gd 5d": 1, "Tl 6p": 1, "the rest": 2}, "shares_of_the_lowest_empty_state_percent": {"Gd 5d": 42, "Tl 6p": 13, "S 3p": 9, "Cu 3d": 6, "Gd 4f": 3, "the rest": 27}}, "structure": {"cell": {"a": 13.824, "b": 3.942, "c": 14.747, "beta": 111.53}, "sites": [["Tl", "2a", 0, 0, 0], ["Tl", "2a", 0.3673, 0, 0.5791], ["Gd", "2a", 0.0288, 0, 0.3997], ["Gd", "2a", 0.1921, 0, 0.7775], ["Gd", "2a", 0.324, 0, 0.1673], ["Cu", "2a", 0.5772, 0, 0.2429], ["Cu", "2a", 0.6525, 0, 0.5842], ["Cu", "2a", 0.7169, 0, 0.9568], ["Cu", "2a", 0.7761, 0, 0.3258], ["Cu", "2a", 0.9761, 0, 0.7918], ["S", "2a", 0.0599, 0, 0.5895], ["S", "2a", 0.3057, 0, 0.9772], ["S", "2a", 0.3738, 0, 0.3657], ["S", "2a", 0.5653, 0, 0.8221], ["S", "2a", 0.6717, 0, 0.4221], ["S", "2a", 0.6825, 0, 0.1492], ["S", "2a", 0.8012, 0, 0.7302], ["S", "2a", 0.9797, 0, 0.2003]], "relaxed_in": "r²SCAN", "starting_structure": "a guess, made by putting other elements into another crystal's structure, and relaxing or resizing it with learned potentials"}, "ground_state": {"method": "r²SCAN", "program": "our DFT code", "energy_above_hull_meV_per_atom": 4, "magnetic_order": "antiferromagnetic", "kind_of_order_is_decided_in_this_method": false}, "notes_on_the_results": {"notes": ["Part of Tl 6p lies far down, among the s bands, which pull its lower mark down to −13.2 eV, and can pull its centre too, which comes out at −5.05 eV, so neither is given as a value.", "Part of Gd 5d lies far down, among the s bands, which pull its lower mark down to −12.6 eV, and can pull its centre too, which comes out at −4.33 eV, so neither is given as a value.", "The remaining notes are on the crystal's structure and ground state.", "The magnetic order is undecided, since the lowest states are too close to rank with confidence.", "The gap depends on the order: in r²SCAN and on the same k-points, another state, with a net moment of 7.0 μB per formula unit, has a gap that is 0.17 eV narrower."]}, "run_times": {"this_property": ["Our DFT code, r²SCAN single point with density of states (36 atoms, 48 k-points, 256-point k-mesh for the density of states, spin-polarised): 17 min on 16 vCPUs (Intel Xeon)."]}}